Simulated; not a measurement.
{"film": "amorphous In–Zn oxide (In:Zn = 5:1)", "defect": "one F in place of an O", "series": "F atoms in place of O in amorphous In–Zn oxide (In:Zn = 5:1), from site to site", "method": "Plane-wave PAW DFT in our DFT code, at the one k-point (¼, ¼, ¼) and at the film's own fixed lattice. r²SCAN found the structures, with the middle of a smooth cutoff at 330 eV in the searches and then at 540 eV. HSE06, DD-PBE0 and HISS are single points at those structures, at 510 eV. DD-PBE0 has 1/ε∞ = 0.244 of exact exchange, by the film's calculated ε∞, and HISS is a double range-separated hybrid. An even number of electrons was relaxed without spin, and then tested for a lower magnetic state in r²SCAN, but not in the hybrids. \"HSE06, relaxed\" is no single point, but has each structure converged again in HSE06. At each charge DFT relaxed starting structures about the site. Where a first round of those gave a form of the wanted sort, with an even number of electrons, a learned potential proposed more. The lowest form of that sort was taken, which needn't be the lowest in the cell. Where hops were searched, it then settled, step by step, into any lower minimum that it reaches with its charge kept, either over less than 0.2 eV or, if that minimum is no hop away, by a way no higher than its lowest hop. The film wasn't annealed about it. At +1 it's the ion F⁻ at the chosen O's site, or within 2.5 Å of it. At −1, r²SCAN searched for a form that traps two further electrons on metals, of which one lies within 4.2 Å of that site or of the ion. Where there is none, or the level (+1/−1) lies over the conduction edge, it's a shallow donor as far as this search shows, and any such trap is at most metastable. Its starts had the ion at or beside its site, so that form and level are for an ion that has had no time to diffuse away. Parting into a neutral vacancy and a distant ion is often lower, and is estimated apart, where both were calculated. That adds the vacancy's formation energy to that of the added ion that is its cell's lowest in r²SCAN, with no interaction or barrier. Charge 0 wasn't searched, since all three traps of one electron that we tested gave it to the band in a larger cell. A hop moves the defect by over 1.5 Å, or changes which anions are bonded to each other. It keeps its charge all the way, and in r²SCAN has a barrier back of at least 0.15 eV. Ways on which the charge leaves for a band weren't aimed at, and don't count. A move of under 2.5 Å counts only if the ion both loses a metal and gains one. Changing places with an O was hardly searched. A hop may only cross the void that it's in, and leaving that can take several times as much, so the lowest doesn't show how mobile it is. Its hops were aimed at places between the film's atoms. Most leave its own site vacant, though an O may move in. Those by way of a second vacancy, which may be far lower, weren't searched. A hop's barrier is r²SCAN's highest saddle over the start, with no zero-point energy or correction for images. Where it has several, those within 0.1 eV of that one were tested too, and some lower ones, as where its prefactor is large. Its rate adds the waiting time over any of them that lengthens the wait by a quarter or more in some method. An untested one may still be the slowest. A rate is along that one way, and counts no time in any minimum but the start. A hop's end may fall further. A single hop may be undone, so these aren't the activation energies of diffusion. Climbing-image nudged elastic bands (NEBs) ran towards the likeliest neighbouring minima. A saddle was sought at each hump, and any that converged was relaxed down both sides, until saddles, or NEBs with no hump, joined the two ends, or a few rounds had run. The lowest hops found are given, with each sort of end in turn. Rates are from harmonic transition-state theory with quantum modes and no thermal expansion, times Skodje and Truhlar's tunnelling factor for a parabolic barrier. A prefactor is one saddle's rate divided by exp(−barrier/kT), so it includes the zero-point energy, which the barrier leaves out. Every method's rate has r²SCAN's prefactor, in which any other mode within 15 cm⁻¹ of zero counts as 15. The modes are the whole cell's, at the lower cutoff. Structures and charges are r²SCAN's. A way that was still unjoined after a few rounds of NEBs was dropped, unless those put it under every joined hop, in which case more were run. In, Ga and Zn count as bonded to O, F or N within 2.65, 2.35 and 2.5 Å, and to Cl within 0.35 more. Two anions are bonded within 2.1 Å, or 2.3 with Cl. A metal's count of O leaves out an added O₂. Its bond to O is broken or made if it passes that length by 0.15 Å on both sides.", "film's_making": "The film is modelled by 7 cubic, periodic and stoichiometric cells of 174 atoms, with no surface and no hydrogen of their own. A learned potential cooled each from a melt, at 30 K/ps from 1,900 to 700 K, at no pressure. Most compositions were cooled more slowly, but those like this one then tend to crystallise. 1 more of this film's cells was dropped for beginning to crystallise. r²SCAN relaxed the cells to zero pressure, though a cube keeps a shear stress of about 1 GPa, and aged them: it put a vacancy (neutral, and +2) or a proton at each O, or a hydride beside each metal atom, relaxed, undid that and relaxed again, and kept any form that was over 0.04 eV lower with no O–O or metal–metal bond. A wider search can still find lower ones. A sputtered or ALD film isn't made so, and its structure may differ.", "known_errors": "At 14 sites of seven such defects in two compositions, r²SCAN's search was repeated with about twice the starts and paths. Two, of F and Cl in an O's place, found lower starts and hadn't ended. Of the others' 14 lowest barriers, eight stayed within 0.05 eV, and six fell, by 3 to 23%, so a lower hop is often missed. Converged again in cells four times as large, in r²SCAN at the lower cutoff, 13 barriers moved by 0.06 eV (root mean square; 4% of their mean), and one of them by about 20%. Another, which moves 26 atoms, didn't converge there. At the same structures, 94 r²SCAN barriers, none of them O₂'s, differed in VASP by 0.05 eV (root mean square; 4% of their mean), and the oxide ion's by 9%. Against the RPA at the same structures, 131 barriers of F, Cl, N₂ and the oxide ion differed by 8% in r²SCAN, 4% in HSE06, 5% in DD-PBE0 and 14% in HISS (root mean squares, over their mean of 1.3 eV). These defects' prefactors weren't tested, and nor was the harmonic approximation.", "lab_check": "We know of no measured barrier or rate that is surely this defect's, so these values are unchecked.", "cell": {"atoms": "In60 Zn12 O102", "side_Å": 13.24, "film's_density_g/cm³": 6.63}, "site": "cell 5, site 143 (In2Zn2), an O that was chosen at random, apart from its cell's others", "charges": [{"charge": "+1", "start": {"it_is": "a fluoride ion", "its_anions": [{"atom": "F", "its_metals_(and_how_many_O_each_has)": "Zn at 2.13 Å (3 O), In at 2.26 Å (4 O), In at 2.29 Å (5 O)", "Bader_charge_e": -0.81}]}, "search": "36 relaxations at neighbouring places, 18 NEBs and 20 saddles, some of which may be the same", "hops": [{"hop": "F moves to another place", "its_move_Å": 2.5, "its_metals": {"kept": "none", "lost": "In2Zn", "gained": "InZn"}, "from_its_site_at_the_start_and_the_end_Å": [0.1, 2.5], "an_O_ends_within_1_Å_of_where_it_was": false, "saddles_on_the_way": 3, "film's_change": {"furthest_move": "F by 2.50 Å", "move_over_0.5_Å": "1 F and 4 O", "bonds_broken": "4 In–O and 1 Zn–O", "bonds_made": "3 In–O and 2 Zn–O"}, "saddle": {"its_unstable_mode_moves_most": "O", "its_anions": [{"atom": "F", "its_metals_(and_how_many_O_each_has)": "Zn at 2.07 Å (3 O), In at 2.24 Å (4 O), In at 2.27 Å (5 O)", "Bader_charge_e": -0.8}], "moving_O's_metals": "Zn at 1.88 Å (4 O), In at 2.04 Å (5 O)", "atoms_within_3.5_Å_of_the_moving_O_xyz": "O 0.00 0.00 0.00; Zn 0.27 -0.59 -1.76; In 1.29 1.07 1.16; O -0.16 0.53 2.67; In -1.40 2.05 -1.14; O -0.90 -2.19 -1.47; In -2.22 0.40 1.68; O 0.49 2.78 0.18; O -2.12 -1.62 0.99; O -2.81 0.67 -0.40; O -0.75 0.87 -2.76; In -0.52 -2.98 0.50; O 3.04 0.49 0.03; O 2.11 -0.49 -2.51; In -2.96 -1.39 -1.07", "imaginary_wavenumber_cm⁻¹": 158}, "end": {"it_is": "a fluoride ion", "its_anions": [{"atom": "F", "its_metals_(and_how_many_O_each_has)": "Zn at 2.02 Å (3 O), In at 2.20 Å (5 O)", "Bader_charge_e": -0.81}]}, "end_over_the_start_eV": {"r²SCAN": 1.24, "HSE06": 1.27, "DD-PBE0": 1.27, "HISS": 1.37, "HSE06, relaxed": 1.23}, "barrier_eV": {"r²SCAN": 1.66, "HSE06": 1.76, "DD-PBE0": 1.76, "HISS": 1.92, "HSE06, relaxed": 1.77}, "barrier's_range_across_methods": {"eV": 0.26, "percent_of_their_mean": 15}, "zero-point_change_eV": -0.02, "rates": {"100 °C": {"prefactor_THz": 11.0, "log10_of_the_rate_per_second": {"r²SCAN": -9.4, "HSE06": -10.8, "DD-PBE0": -10.8, "HISS": -12.9, "HSE06, relaxed": -10.9}, "range_in_decades": 3.5}, "250 °C": {"prefactor_THz": 10.0, "log10_of_the_rate_per_second": {"r²SCAN": -3.0, "HSE06": -4.0, "DD-PBE0": -4.0, "HISS": -5.5, "HSE06, relaxed": -4.1}, "range_in_decades": 2.5}, "400 °C": {"prefactor_THz": 10.0, "log10_of_the_rate_per_second": {"r²SCAN": 0.6, "HSE06": -0.2, "DD-PBE0": -0.2, "HISS": -1.4, "HSE06, relaxed": -0.3}, "range_in_decades": 1.9}}}], "barriers_of_the_other_hops_that_were_found,_in_r²SCAN_at_the_lower_cutoff_eV": [1.85, 2.28, 2.29, 2.35], "notes": ["While its hops were searched, it settled 0.05 eV under the first search's lowest form, in r²SCAN, and they start from there.", "r²SCAN's search also met a minimum 0.37 eV under the start, with the defect 2.9 Å away and 5 of the atoms moved by over 0.5 Å."]}], "note_on_the_runs": "A run of rough relaxations has up to four, with the time of all and the steps of the longest.", "run_times": ["rough r²SCAN relaxations of a search, in our DFT code, 10 runs (174 atoms): 374 to 1,877 s each on 4 vCPUs (AMD EPYC, Intel Xeon).", "rough r²SCAN bands, with their saddles and descents, in our DFT code, 18 runs (174 atoms): 515 to 6,223 s each on 4 vCPUs (AMD EPYC, Intel Xeon).", "r²SCAN saddle search and single point, in our DFT code (174 atoms): 758 s on 8 vCPUs (Intel Xeon).", "single points in HSE06, DD-PBE0, HISS, with the search for lower states, in our DFT code, 2 runs (174 atoms): 40 to 42 s each on one H100.", "HSE06 saddle search and single point, in our DFT code (174 atoms): 31 s on one H100.", "r²SCAN relaxation and single point, in our DFT code (174 atoms): 611 s on 8 vCPUs (Intel Xeon).", "HSE06 relaxation and single point, in our DFT code (174 atoms): 23 s on one H100.", "the whole cell's rough r²SCAN force constants, by finite differences, in our DFT code, 2 runs (174 atoms): 211 to 216 s each on one H100."]}